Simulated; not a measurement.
{"property": "how strain changes a point defect's energies", "host": "4H-SiC", "formula": "SiC", "defect": "P on a site of C paired with P on a site of Si", "symbol": "P_C–P_Si", "method": "Plane-wave PAW DFT, in a supercell of 160 sites with one k-point away from Γ, Gaussian smearing of 0.01 eV and no symmetry, at 0 K and without vibrations, dispersion or spin–orbit coupling. Each charge starts from its own lowest site, structure and spin, which a search of many sites, rebonded shapes and random moves had found in r²SCAN and HSE06, without strain and with an older build. HSE06 relaxed the atoms to 0.005 eV/Å without strain, and to 0.01 at each strain of the series. DD-r²SCAN and r²SCAN each moved the atoms again, without strain. Each method has its own lattice and elastic constants, and its cutoff's middle is 390 eV in HSE06, 450 eV in DD-r²SCAN and 450 eV in r²SCAN. DD-r²SCAN is a dielectric-dependent global hybrid on r²SCAN, whose 15.1% of exact exchange is the inverse of r²SCAN's optical permittivity. G₀W₀ gives only the slope of the host's gap, on r²SCAN's orbitals and lattice and among 6×6×2 k-points. Each relaxed cell was searched for lower electronic states. A strained one starts from the unstrained structure and magnetic order, so another form may come lower under strain. Dipoles come from the stress less the perfect supercell's, averaged over the defect's own symmetry. Charged formation energies have Kumagai and Oba's correction, with r²SCAN's static permittivity and its slope in the strain. Their dipoles take the band edge's own slope, in place of the program's estimated offset.", "known_error": "Against measurements, and as a share of their mean size, HSE06 missed the volumes of 12 dopants in Si, Ge, GaAs and diamond by 20% on average, the pressure shifts of 16 levels in Si, Ge, GaAs and InP by 19%, and the traceless dipoles of 6 defects in Si and diamond by 26%, with every clear sign right. Most of those levels' shifts are largely the band's own. No other host was checked, and so no oxide or nitride.", "definitions": "Strain and stress are positive in tension. The conventional cell's a lies along x and its b in the plane of x and y, and tensors are listed as xx, yy, zz, yz, xz and xy. The elastic dipole is minus the formation energy's slope in the strain, with the atoms' chemical potentials fixed. The relaxation volume is that energy's slope in the pressure, where 1 Å³ is 6.24 meV/GPa. It's the crystal's change of volume at a fixed number of sites. An atom's listed neighbours are only its nearest, and may leave out bonds that are over about a tenth longer. A charged defect's values depend on where its electrons go, and have the Fermi level tied to the valence band's top unless they name the conduction band. Where a strain splits either edge, dipoles and slopes take its mean, while the series takes the highest valence state and the lowest conduction one. Under biaxial strain the crystal is a film on the named plane with a free face, and under uniaxial stress a bar along the named direction with free sides, both by linear elasticity. Slopes are for the printed orientation under each equivalent plane or direction. The series takes at each sign the one that lowers the energy most, as if the defect could turn. Each charge is oriented and turned by itself, so the difference of two charges' printed slopes needn't be a level's. The values hold only for the printed form and its copies under the host's symmetry. Any form on an unlike site or along an unlike bond (basal instead of along c, or the reverse) wasn't strained, though it can lie close in energy and have slopes of the other sign.", "notes": ["At the charge +2: In the search this pair lay above its separated parts at every Fermi level, so it isn't bound, and would last only while they can't move."], "host_crystal": {"space_group": "P6_3mc", "a_b_c_Å": {"HSE06": [3.073, 3.073, 10.056], "DD-r²SCAN": [3.069, 3.069, 10.048], "r²SCAN": [3.078, 3.078, 10.077]}, "volume_per_atom_Å3": {"HSE06": 10.28, "DD-r²SCAN": 10.25, "r²SCAN": 10.33}, "bulk_modulus_GPa": {"HSE06": 233, "DD-r²SCAN": 235, "r²SCAN": 227}, "elastic_constants_in_HSE06_GPa": {"C11": 528, "C12": 115, "C13": 58, "C33": 577, "C44": 171, "C66": 207}, "band_gap_eV": {"HSE06": 3.15, "DD-r²SCAN": 3.51, "r²SCAN": 2.61}, "gap_under_pressure_meV_per_GPa": {"HSE06": 2.4, "DD-r²SCAN": 3.0, "r²SCAN": 2.2, "G₀W₀": 4.4}, "dipole_to_add_per_unit_charge_for_the_conduction_band_in_HSE06_eV": [-2.6, -2.6, 6.7, 0.0, 0.0, 0.0]}, "states": [{"charge": 2, "net_spin_μB": 0, "structure_in_HSE06": {"point_group_within_0.1_Å": "m", "in_words": "One P has 1 P at 2.09 Å and 3 Si at 2.16 to 2.17 Å, and lies on a site of C, which in the perfect crystal has 4 neighbours at a mean 1.88 Å. One P has 3 C at 1.78 to 1.79 Å and 1 P at 2.09 Å, and lies 0.22 Å from a site of Si, which in the perfect crystal has 4 neighbours at a mean 1.88 Å.", "nearest_atoms_Å": ["P 0.85 -0.49 0.35", "P -0.85 0.49 -0.35", "C 0.71 -2.14 -0.33", "C 2.21 0.46 -0.33", "C 0.71 -0.41 2.13", "Si -2.62 -0.53 0.37", "Si -0.85 2.53 0.37", "Si -0.86 0.50 -2.52"]}, "Bader_charges_and_volumes_in_HSE06": "P -1.49 e and 19.3 Å³; P +2.10 e and 7.4 Å³; the perfect host's C -2.86 e and 16.3 Å³; the perfect host's Si +2.86 e and 4.3 Å³", "elastic_dipole_eV": {"HSE06": [16.5, 16.2, 7.8, -0.2, 0.3, -0.3], "DD-r²SCAN": [16.9, 16.5, 8.0, -0.2, 0.4, -0.3], "r²SCAN": [17.0, 16.6, 8.0, -0.2, 0.3, -0.3]}, "relaxation_volume_Å3": {"HSE06": 9.3, "DD-r²SCAN": 9.4, "r²SCAN": 9.8}, "relaxation_volume_with_the_Fermi_level_at_the_conduction_band_Å3": {"HSE06": 10.0, "DD-r²SCAN": 10.4, "r²SCAN": 10.5}, "slopes_of_the_formation_energy": {"meV_per_%_of_biaxial_strain": {"(0 0 1)": {"HSE06": -311, "DD-r²SCAN": -320, "r²SCAN": -321}}, "meV_per_%_of_strain_under_uniaxial_stress": {"[1 0 0], [0 1 0]": {"HSE06": -125, "DD-r²SCAN": -130, "r²SCAN": -131}, "[1 1 0]": {"HSE06": -119, "DD-r²SCAN": -123, "r²SCAN": -124}}}}, {"charge": 0, "net_spin_μB": 0, "structure_in_HSE06": {"point_group_within_0.1_Å": "m", "in_words": "One P has 3 Si at 2.14 to 2.15 Å and 1 P at 2.41 Å, and lies 0.17 Å from a site of C, which in the perfect crystal has 4 neighbours at a mean 1.88 Å. One P has 3 C at 1.81 Å, and lies 0.70 Å from a site of Si, which in the perfect crystal has 4 neighbours at a mean 1.88 Å.", "nearest_atoms_Å": ["P 0.98 -0.57 0.40", "P -0.98 0.57 -0.40", "C 0.42 -2.04 -0.48", "C 1.99 0.65 -0.48", "C 0.42 -0.24 2.09", "Si -2.82 -0.33 0.22", "Si -1.12 2.61 0.23", "Si -1.12 0.65 -2.55"]}, "Bader_charges_and_volumes_in_HSE06": "P -1.87 e and 20.9 Å³; P +1.50 e and 8.8 Å³", "elastic_dipole_eV": {"HSE06": [18.1, 14.9, 14.5, -0.4, 0.7, -2.8], "DD-r²SCAN": [18.3, 15.2, 14.9, -0.4, 0.7, -2.7], "r²SCAN": [17.8, 14.8, 14.6, -0.3, 0.5, -2.6]}, "relaxation_volume_Å3": {"HSE06": 10.9, "DD-r²SCAN": 11.0, "r²SCAN": 11.1}, "slopes_of_the_formation_energy": {"meV_per_%_of_biaxial_strain": {"(0 0 1)": {"HSE06": -300, "DD-r²SCAN": -308, "r²SCAN": -301}}, "meV_per_%_of_strain_under_uniaxial_stress": {"[1 0 0], [0 1 0]": {"HSE06": -138, "DD-r²SCAN": -142, "r²SCAN": -138}, "[1 1 0]": {"HSE06": -80, "DD-r²SCAN": -85, "r²SCAN": -84}}}}], "levels": [{"transition": "(+2/0)", "above_the_valence_band_eV": {"HSE06": 2.46, "DD-r²SCAN": 2.61, "r²SCAN": 2.03}, "growth_of_its_distance_from_the_valence_band_meV_per_GPa": {"HSE06": 5, "DD-r²SCAN": 5, "r²SCAN": 4}, "growth_of_its_distance_from_the_conduction_band_meV_per_GPa": {"HSE06": -3, "DD-r²SCAN": -2, "r²SCAN": -2}}], "agreement_of_the_methods": "Each of the defect's volumes and slopes has 3 methods. Of the 10 that aren't close to zero, they agree on every sign, and their range is a median 4% of the largest size. They agree on the order of the charges' volumes.", "series_in_HSE06": {"hydrostatic_pressure": {"volume_change_%": [-1.5, 0.0, 1.5], "pressure_GPa": [3.6, 0.0, -3.38], "band_gap_eV": [3.154, 3.146, 3.137], "charge_+2": {"change_in_formation_energy_meV": [204, 0, -199], "the_same_at_the_conduction_band_meV": [220, 0, -217], "mean_distance_from_P_to_its_1_nearest_P_Å": [2.083, 2.092, 2.101], "mean_distance_from_P_to_its_3_nearest_C_Å": [1.779, 1.788, 1.796]}, "charge_0": {"change_in_formation_energy_meV": [239, 0, -235], "mean_distance_from_P_to_its_3_nearest_Si_Å": [2.135, 2.143, 2.151], "mean_distance_from_P_to_its_3_nearest_C_Å": [1.799, 1.808, 1.817]}, "(+2/0)_above_the_valence_band_eV": [2.48, 2.463, 2.445]}, "biaxial_strain_on_(0 0 1)": {"strain_%": [-2.0, -1.0, 0.0, 1.0, 2.0], "stress_GPa": [-13.71, -6.58, 0.0, 6.06, 11.62], "volume_change_per_unit_strain": 1.8, "band_gap_eV": [2.986, 3.073, 3.146, 3.145, 3.042], "rise_of_the_valence_top_beyond_its_mean_slope_meV": [14, 3, 0, 62, 158], "charge_+2": {"change_in_formation_energy_meV": [664, 321, 0, -182, -290], "the_same_at_the_conduction_band_meV": [344, 175, 0, -184, -497], "mean_distance_from_P_to_its_1_nearest_P_Å": [2.066, 2.079, 2.092, 2.106, 2.12], "mean_distance_from_P_to_its_3_nearest_C_Å": [1.771, 1.779, 1.788, 1.796, 1.804]}, "charge_0": {"change_in_formation_energy_meV": [583, 296, 0, -304, -614], "mean_distance_from_P_to_its_3_nearest_Si_Å": [2.128, 2.135, 2.143, 2.151, 2.159], "mean_distance_from_P_to_its_3_nearest_C_Å": [1.795, 1.801, 1.808, 1.815, 1.822]}, "(+2/0)_above_the_valence_band_eV": [2.422, 2.451, 2.463, 2.402, 2.301]}, "uniaxial_stress_along_[1 0 0]_unless_another_is_named": {"strain_%": [-1.0, 0.0, 1.0], "stress_GPa": [-5.12, 0.0, 4.87], "volume_change_per_unit_strain": 0.71, "band_gap_eV": [3.04, 3.146, 3.068], "rise_of_the_valence_top_beyond_its_mean_slope_meV": [55, 0, 50], "charge_+2": {"direction": ["[1 1 0]", null, "[1 0 0]"], "change_in_formation_energy_meV": [227, 0, -27], "the_same_at_the_conduction_band_meV": [16, 0, -183], "mean_distance_from_P_to_its_1_nearest_P_Å": [2.091, 2.092, 2.1], "mean_distance_from_P_to_its_3_nearest_C_Å": [1.782, 1.788, 1.79]}, "charge_0": {"direction": ["[1 1 0]", null, "[1 0 0]"], "change_in_formation_energy_meV": [78, 0, -140], "mean_distance_from_P_to_its_3_nearest_Si_Å": [2.139, 2.143, 2.145], "mean_distance_from_P_to_its_3_nearest_C_Å": [1.801, 1.808, 1.809]}, "(+2/0)_above_the_valence_band_eV": [2.388, 2.463, 2.407]}}, "run_times": ["HSE06 relaxation and search for lower states of the perfect supercell, in the DFT code (160 atoms): 23 s on one H100.", "HSE06 relaxation and search for lower states, in the DFT code, 2 runs (160 atoms): 20 to 22 s each on one H100.", "HSE06 relaxations and searches for lower states under strain of the perfect supercell, in the DFT code, 4 runs (160 atoms): 32 to 58 s each on one H200.", "HSE06 relaxations and searches for lower states under strain, in the DFT code, 2 runs (160 atoms): 110 to 129 s each on one H100.", "DD-r²SCAN relaxation and search for lower states of the perfect supercell, in the DFT code (160 atoms): 25 s on one H200.", "DD-r²SCAN relaxation and search for lower states, in the DFT code, 2 runs (160 atoms): 25 to 30 s each on one H100.", "r²SCAN relaxation and search for lower states of the perfect supercell, in the DFT code (160 atoms): 68 s on 8 vCPUs (AMD EPYC).", "r²SCAN relaxation and search for lower states, in the DFT code, 2 runs (160 atoms): 79 to 90 s each on 8 vCPUs (AMD EPYC)."]}